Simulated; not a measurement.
{"series": "A film of a tetragonal (P4₂/nmc) fluorite-type crystal (100), 8 cation planes thick, at the polar bulk's lattice, between Pt(110) electrodes", "what_changes": "the film", "about": "These values are gathered from the members' own records, and the series may have further members that aren't given here. A pair of members is compared in the methods that have both. The methods disagree on it if two put it in opposite orders, each by more than any stated margin, and it's otherwise too close to tell if one is within that margin. Signs are counted likewise. A percentage is null where the mean size is within the margin. Agreement between methods doesn't show that they're right.", "quantities": [{"quantity": "the mean of the two faces' electron barriers, with HSE06's band edges, in eV", "methods_and_checks": ["Each is a shorted, periodic stack at 0 K, relaxed in r²SCAN+rVV10 in VASP from one domain, with interfaces that the learned potential PET-MAD proposed. The other methods are single points on that structure. The electrodes are strained onto the film, by amounts and in cells that can differ between members. An alloy is one ordered arrangement. A stack with an electrode of pure Fe, Co or Ni has collinear spin, and any other has no spin, even if it's magnetic. A barrier is the distance from the Fermi level to the film's band edge, extrapolated to its outermost cations along the straight line of the electrostatic potential at its middle's atoms, whose slope is the field. In a polar (001) fluorite that line is fitted with a tail from each face, which falls to 31% a plane, so its field is the one that the middle would have without the faces' distortions. The values with HSE06's edges are r²SCAN+rVV10's, moved by HSE06's shift of the edge in the film's bulk, so for one bulk their changes are r²SCAN+rVV10's own. These ideal interfaces miss our marks against measured ones, which are rough, oxidised and full of defects. Our 52 barriers with HSE06's edges are a mean of 0.6 eV (28%) off, counting three that we couldn't calculate as wholly wrong, and their changes between electrodes 0.47 eV (94%), with 71% of signs right. In GaN the Fermi level always came out too near the valence band, by up to 1.2 eV. In our own tests, HSE06 in the whole stack differed from its edges alone by a mean of 0.15 eV, and by up to 0.7 (25%). An electrode twice as thick moved two stacks' barriers by up to 0.07 eV (3%), and Quantum ESPRESSO matched VASP's PBEsol barriers to a mean of 0.01 eV (under 1%). Faces of nearly the same energy can have very different barriers, and the search can miss a lower one. Between HfO₂, Hf₀.₅Zr₀.₅O₂ and ZrO₂ on one electrode, beyond the usual shift between those films, 30% of the barriers differed by over 0.25 eV (14% of their mean), and the worst by 2.5 eV, which can reverse the change on switching. So such a difference may come from the face that was found, and not from the film or electrode."], "members": [{"member": "Hf₀.₅Zr₀.₅O₂", "note": "Its cell has 79 Å², with an electrode strained by up to 6%. The film is reconstructed at a face, which can move a barrier by several tenths of an eV. It has doubts on a distorted electrode.", "HSE06's edges on r²SCAN+rVV10's line-up": 2.63}, {"member": "ZrO₂", "note": "Its cell has 80 Å², with an electrode strained by up to 5%. It has doubts on a distorted electrode.", "HSE06's edges on r²SCAN+rVV10's line-up": 2.35}]}, {"quantity": "the mean of the two faces' electron barriers, in eV", "methods_and_checks": ["Each is a shorted, periodic stack at 0 K, relaxed in r²SCAN+rVV10 in VASP from one domain, with interfaces that the learned potential PET-MAD proposed. The other methods are single points on that structure. The electrodes are strained onto the film, by amounts and in cells that can differ between members. An alloy is one ordered arrangement. A stack with an electrode of pure Fe, Co or Ni has collinear spin, and any other has no spin, even if it's magnetic. A barrier is the distance from the Fermi level to the film's band edge, extrapolated to its outermost cations along the straight line of the electrostatic potential at its middle's atoms, whose slope is the field. In a polar (001) fluorite that line is fitted with a tail from each face, which falls to 31% a plane, so its field is the one that the middle would have without the faces' distortions. These ideal interfaces miss our marks against measured ones, which are rough, oxidised and full of defects. Our 52 barriers with HSE06's edges are a mean of 0.6 eV (28%) off, counting three that we couldn't calculate as wholly wrong, and their changes between electrodes 0.47 eV (94%), with 71% of signs right. In GaN the Fermi level always came out too near the valence band, by up to 1.2 eV. In our own tests, HSE06 in the whole stack differed from its edges alone by a mean of 0.15 eV, and by up to 0.7 (25%). An electrode twice as thick moved two stacks' barriers by up to 0.07 eV (3%), and Quantum ESPRESSO matched VASP's PBEsol barriers to a mean of 0.01 eV (under 1%). Faces of nearly the same energy can have very different barriers, and the search can miss a lower one. Between HfO₂, Hf₀.₅Zr₀.₅O₂ and ZrO₂ on one electrode, beyond the usual shift between those films, 30% of the barriers differed by over 0.25 eV (14% of their mean), and the worst by 2.5 eV, which can reverse the change on switching. So such a difference may come from the face that was found, and not from the film or electrode."], "members": [{"member": "Hf₀.₅Zr₀.₅O₂", "note": "Its cell has 79 Å², with an electrode strained by up to 6%. The film is reconstructed at a face, which can move a barrier by several tenths of an eV. It has doubts on a distorted electrode.", "r²SCAN+rVV10": 2.19, "PBEsol": 1.92, "LDA": 1.86, "RPBE": 1.97, "TASK": 2.58}, {"member": "ZrO₂", "note": "Its cell has 80 Å², with an electrode strained by up to 5%. It has doubts on a distorted electrode.", "r²SCAN+rVV10": 1.92, "PBEsol": 1.64, "LDA": 1.6, "RPBE": 1.69, "TASK": 2.29}], "agreement": {"margin": 0.05, "all methods": {"on_each_member's_sign": {"agree": 2, "disagree": 0}, "on_each_pair's_order": {"agree": 1, "disagree": 0}}, "PBEsol against r²SCAN+rVV10": {"on_each_member's_sign": {"agree": 2, "disagree": 0}, "on_each_pair's_order": {"agree": 1, "disagree": 0}, "mean_difference": -0.275, "mean_absolute_difference_as_percent_of_the_mean_size": 13.4, "mean_absolute_difference_in_changes_between_members_as_percent_of_their_mean_size": 3.7}, "LDA against r²SCAN+rVV10": {"on_each_member's_sign": {"agree": 2, "disagree": 0}, "on_each_pair's_order": {"agree": 1, "disagree": 0}, "mean_difference": -0.325, "mean_absolute_difference_as_percent_of_the_mean_size": 15.8, "mean_absolute_difference_in_changes_between_members_as_percent_of_their_mean_size": 3.7}, "RPBE against r²SCAN+rVV10": {"on_each_member's_sign": {"agree": 2, "disagree": 0}, "on_each_pair's_order": {"agree": 1, "disagree": 0}, "mean_difference": -0.225, "mean_absolute_difference_as_percent_of_the_mean_size": 10.9, "mean_absolute_difference_in_changes_between_members_as_percent_of_their_mean_size": 3.7}, "TASK against r²SCAN+rVV10": {"on_each_member's_sign": {"agree": 2, "disagree": 0}, "on_each_pair's_order": {"agree": 1, "disagree": 0}, "mean_difference": 0.38, "mean_absolute_difference_as_percent_of_the_mean_size": 18.5, "mean_absolute_difference_in_changes_between_members_as_percent_of_their_mean_size": 7.4}}}, {"quantity": "the energy over the polar capacitor's, in meV per formula unit", "methods_and_checks": ["Each is a shorted, periodic stack at 0 K, relaxed in r²SCAN+rVV10 in VASP from one domain, with interfaces that the learned potential PET-MAD proposed. The other methods are single points on that structure. The electrodes are strained onto the film, by amounts and in cells that can differ between members. An alloy is one ordered arrangement. A stack with an electrode of pure Fe, Co or Ni has collinear spin, and any other has no spin, even if it's magnetic. These energies have no measured values to be checked against. Faces of nearly the same energy can have very different barriers, and the search can miss a lower one. Between HfO₂, Hf₀.₅Zr₀.₅O₂ and ZrO₂ on one electrode, beyond the usual shift between those films, 30% of the barriers differed by over 0.25 eV (14% of their mean), and the worst by 2.5 eV, which can reverse the change on switching. So such a difference may come from the face that was found, and not from the film or electrode."], "members": [{"member": "Hf₀.₅Zr₀.₅O₂", "note": "Its cell has 79 Å², with an electrode strained by up to 6%. The film is reconstructed at a face, which can move a barrier by several tenths of an eV. It has doubts on a distorted electrode.", "r²SCAN+rVV10": 31.53, "PBEsol": 28.48, "LDA": 27.78, "RPBE": 16.19}, {"member": "ZrO₂", "note": "Its cell has 80 Å², with an electrode strained by up to 5%. It has doubts on a distorted electrode.", "r²SCAN+rVV10": 35.13, "PBEsol": 34.68, "LDA": 35.57, "RPBE": 22.35}], "agreement": {"margin": 3.0, "all methods": {"on_each_member's_sign": {"agree": 2, "disagree": 0}, "on_each_pair's_order": {"agree": 1, "disagree": 0}}, "PBEsol against r²SCAN+rVV10": {"on_each_member's_sign": {"agree": 2, "disagree": 0}, "on_each_pair's_order": {"agree": 1, "disagree": 0}, "mean_difference": -1.75, "mean_absolute_difference_as_percent_of_the_mean_size": 5.3, "mean_absolute_difference_in_changes_between_members_as_percent_of_their_mean_size": 72.2}, "LDA against r²SCAN+rVV10": {"on_each_member's_sign": {"agree": 2, "disagree": 0}, "on_each_pair's_order": {"agree": 1, "disagree": 0}, "mean_difference": -1.66, "mean_absolute_difference_as_percent_of_the_mean_size": 6.3, "mean_absolute_difference_in_changes_between_members_as_percent_of_their_mean_size": 116.4}, "RPBE against r²SCAN+rVV10": {"on_each_member's_sign": {"agree": 2, "disagree": 0}, "on_each_pair's_order": {"agree": 1, "disagree": 0}, "mean_difference": -14.1, "mean_absolute_difference_as_percent_of_the_mean_size": 42.2, "mean_absolute_difference_in_changes_between_members_as_percent_of_their_mean_size": 71.1}}}]}